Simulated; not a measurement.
{"series": "Local modes of P_Ge–v_Ge(-3) across hosts", "what_changes": "the host", "about": "These values are gathered from the members' own records, and the series may have further members that aren't given here. A pair of members is compared in the methods that have both. The methods disagree on it if two put it in opposite orders, each by more than any stated margin, and it's otherwise too close to tell if one is within that margin. Signs are counted likewise. A percentage is null where the mean size is within the margin. Agreement between methods doesn't show that they're right.", "quantities": [{"quantity": "the harmonic wavenumber of the highest local vibrational mode of the defect's light atoms and their neighbours, in cm⁻¹", "methods_and_checks": ["Plane-wave PAW DFT in VASP, by finite displacements, in cells of 64 to 224 sites. Each method relaxes the defect itself, on one fixed lattice. A mode counts as local only outside the host's phonon bands, so a defect with none may still vibrate faster than one whose mode lies in a gap between them. Another method's value is for the mode that is highest in r²SCAN, though it may not be that method's own highest. It's r²SCAN's value times their ratio, which may be from a smaller cell or fewer k-points. A small v is a vacancy. For modes of heavier atoms, r²SCAN passed a check against 45 measured lines in semiconductors, with none in an oxide. It found no mode for one. Its harmonic values of the rest were 2.0% off on average and 9% at worst, and its changes between defects in one host were 8% off, with the right sign in 269 of the 270 that were over 3%. HSE06 was about 2% off, and PBEsol and RPBE 3 to 4% too low."], "members": [{"member": "germanium", "note": "In r²SCAN it lies 11% above the host's phonon bands. The light atom with the largest share is P (72%), which is nearest to Ge at 2.39 Å and Ge at 2.39 Å.", "r²SCAN": 330.0, "HSE06": 336.0, "PBEsol": 315.0, "RPBE": 323.0}, {"member": "quartz-type GeO₂", "note": "In r²SCAN it lies 31% above the host's phonon bands. The light atom with the largest share is P (41%), which is nearest to O at 1.46 Å and O at 1.57 Å.", "r²SCAN": 1290.0, "PBEsol": 1263.0, "RPBE": 1246.0}], "agreement": {"margin": 10.0, "all methods": {"on_each_member's_sign": {"agree": 2, "disagree": 0}, "on_each_pair's_order": {"agree": 1, "disagree": 0}}, "PBEsol against r²SCAN": {"on_each_member's_sign": {"agree": 2, "disagree": 0}, "on_each_pair's_order": {"agree": 1, "disagree": 0}, "mean_difference": -21.0, "mean_absolute_difference_as_percent_of_the_mean_size": 2.6, "mean_absolute_difference_in_changes_between_members_as_percent_of_their_mean_size": 1.2}, "RPBE against r²SCAN": {"on_each_member's_sign": {"agree": 2, "disagree": 0}, "on_each_pair's_order": {"agree": 1, "disagree": 0}, "mean_difference": -25.5, "mean_absolute_difference_as_percent_of_the_mean_size": 3.1, "mean_absolute_difference_in_changes_between_members_as_percent_of_their_mean_size": 3.9}}}]}